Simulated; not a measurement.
{"material": "Cmcm InVO₄(010) on R-3m MgAl₂Se₄(0001)", "family": "junctions of semiconductors and insulators", "design": {"substrate": "MgAl2Se4", "film": "InVO4", "fit": 1}, "method": "One abrupt interface between two stoichiometric slabs in vacuum, at 0 K, with the film strained to the substrate. Indices are on the axes of each space group's standard setting. Each crystal was relaxed beforehand in r²SCAN+rVV10 in VASP. The learned potential PET-MAD ranked its faces and endings, and with D3 chose the arrangement, and but for magnetic metals and some other magnets set the film's thinning and inner displacements and each slab's far face, which DFT holds as they are. r²SCAN+rVV10 in our DFT code (PAW, 480 eV, dipole correction) relaxed up to 6 Å on each side of the interface, and the same atoms of each slab alone, for up to three pairs of endings. The values are those of the pair with the highest work of separation less the cost of its two cuts, which is the potential's less what the bare slabs gain in DFT. Band edges are those of the unstrained bulk crystals in HSE06, plus any spin–orbit shift from r²SCAN in VASP, lined up by the atoms' potentials in each slab's middle, and followed to the interface along any field there.", "check_against_measurements": {"summary": "The valence offsets were compared with published measurements on 103 pairs, whatever face was measured, and the conduction offsets on 40, many of them derived from measured gaps. They were 0.91 and 0.93 eV off (root mean square). Half of the valence offsets were within 0.38 eV, but 19 missed by over 1 eV, and the worst by 3.9 eV. Sorted afterwards, those with a face that is said to be made neutral by a partly filled plane, or with a warning of a field, did no better than predicting no change, and those with a gap of over 6 eV were about 1.2 eV off. The work and the dipole are unchecked. About a fifth of the library was added after this comparison: most of its magnets, ordered alloys and semimetals, every crystal of over 24 atoms, and those with Pr, Nd or a noble gas.", "properties": {"valence offset": {"bar": "missed, with a mean error in a change of 0.92 eV, against a bar of 0.35 and 1.76 for predicting no change", "least_change_taken_as_resolved": "0.95 eV"}, "conduction offset": {"bar": "missed, with a mean error in a change of 0.70 eV, against a bar of 0.35 and 1.42 for predicting no change", "least_change_taken_as_resolved": "0.95 eV"}}}, "known_limit": "Our DFT code often warns that a k-mesh, which is shifted off Γ, lacks the crystal's symmetry. For 107 bulk crystals with that warning, the HSE06 gaps were within 0.1 eV of VASP's. Its effect on the slabs is untested.", "warnings": ["Nothing tests how far the two crystals would react in time, or whether this interface could be grown. Other faces, endings or oxygen contents can give very different values."], "caution": "Some of these results are doubtful; see the notes after them.", "substrate": {"formula": "MgAl2Se4", "space_group": "R-3m", "lattice_lengths_A": [3.874, 3.874, 38.571], "face": "(0001)", "cells_in_the_ending": 1, "outer_planes_before_relaxing": "Se, Al at 1.1 Å", "on_the_relaxed_bare_face": "each element's outermost atom lies at a depth of 0.0 Å for Se, 1.1 Å for Al and 4.8 Å for Mg", "hse06_gap_eV": 1.96, "r2scan_rvv10_gap_without_spin_orbit_coupling_eV": 1.75, "spin_orbit_coupling_included": true, "bare_ionisation_energy_eV": 5.38, "bare_electron_affinity_eV": 3.42}, "film": {"formula": "InVO4", "space_group": "Cmcm", "lattice_lengths_A": [5.751, 8.446, 6.621], "face": "(010)", "cells_in_the_ending": 1, "outer_planes_before_relaxing": "O₂, V at 0.9 Å, In₂O₂ at 2.0 Å, O₂ at 2.3 Å", "on_the_relaxed_bare_face": "each element's outermost atom lies at a depth of 0.0 Å for O, 1.4 Å for V and 2.4 Å for In", "note": "The lattice lengths are the unstrained crystal's, and the bare levels the strained film's.", "hse06_gap_eV": 4.65, "r2scan_rvv10_gap_without_spin_orbit_coupling_eV": 3.53, "spin_orbit_coupling_included": true, "bare_ionisation_energy_eV": 9.8, "bare_electron_affinity_eV": 5.15}, "fit": "2 cells of InVO₄(010) on 6 of MgAl₂Se₄(0001), with [001] along [10-10], in 78.0 Å² and 204 atoms; the film is strained by +1.4% and +1.1% in the plane and −1.2% along its normal", "values": {"valence_offset_eV": -3.78, "conduction_offset_eV": -1.09, "work_of_separation_J_per_m2": 0.22, "shortest_distance_across_A": 2.99, "interface_dipole_eV": 0.64, "alignment": "staggered (type II), with the lower conduction edge in InVO₄ and the higher valence edge in MgAl₂Se₄"}, "standard_errors": {}, "definitions": {"valence_offset_eV": "The film's valence edge less the substrate's.", "conduction_offset_eV": "The film's conduction edge less the substrate's.", "work_of_separation_J_per_m2": "The energy to part the interface into two relaxed slabs, with the film still strained.", "shortest_distance_across_A": "The shortest distance between an atom of the substrate and one of the film.", "interface_dipole_eV": "How far joining raises the film's levels against the substrate's, from where a common vacuum level puts them."}, "search": ["the learned potential PET-MAD, with D3's dispersion, relaxed 32 placings, and has a work of separation of 0.31 J/m² for this one", "MgAl₂Se₄ ends, before relaxing and in one cell of its face, in Se, Al at 1.1 Å", "InVO₄ ends, before relaxing and in one cell of its face, in O₂, V at 0.9 Å, In₂O₂ at 2.0 Å, O₂ at 2.3 Å"], "other_endings": [], "bonding": "shortest distance across 2.99 Å (O–Se, the film's atom first); contacts within 1.17 times their covalent radii and 0.7 Å of both atoms' shortest: none", "structure": {"cell_A": [[0.0, 6.71, 0.0], [-11.622, 0.0, 0.0], [0.0, 0.0, 60.48]], "symbols": "Se Al Se Mg Se Al Se Se Al Se Mg Se Al Se Se Al Se Mg Se Al Se Se Al Se Mg Se Al Se Se Al Se Mg Se Al Se Se Al Se Mg Se Al Se Se Al Se Mg Se Al Se Se Al Se Mg Se Al Se Se Al Se Mg Se Al Se Se Al Se Mg Se Al Se Se Al Se Mg Se Al Se Se Al Se Mg Se Al Se O O V O O In In O O V O O O O V O O In In O O V O O O O V O O In In O O V O O O O V O O In In O O V O O O O V O O In In O O V O O O O V O O In In O O V O O O O V O O In In O O V O O O O V O O In In O O V O O O O V O O In In O O V O O O O V O O In In O O V O O", "substrate_atoms": 84, "positions_from_the_learned_potential_A": [[-5.81, 1.1, 7.51], [-7.75, 2.22, 8.57], [-7.75, 2.24, 10.86], [-5.81, 1.12, 12.29], [-5.81, 3.36, 13.72], [-7.75, 0.0, 16.01], [-5.81, 1.12, 17.06], [-5.81, 3.36, 20.38], [-5.81, 1.12, 21.43], [-5.81, 1.12, 23.72], [-7.75, 0.0, 25.15], [-7.75, 2.23, 26.58], [-7.74, 2.21, 28.88], [-7.74, 6.69, 29.92], [-7.74, 4.46, 7.51], [-9.68, 5.58, 8.57], [-9.68, 5.59, 10.86], [-7.75, 4.47, 12.29], [-7.75, 6.71, 13.72], [-9.69, 3.36, 16.01], [-7.75, 4.47, 17.06], [-7.75, 6.71, 20.38], [-7.75, 4.47, 21.43], [-7.75, 4.47, 23.72], [-9.69, 3.36, 25.15], [-9.69, 5.6, 26.56], [-9.67, 5.62, 28.86], [-9.7, 3.38, 29.83], [-1.93, 1.1, 7.51], [-3.87, 2.22, 8.57], [-3.87, 2.24, 10.86], [-1.94, 1.12, 12.29], [-1.94, 3.36, 13.72], [-3.87, 0.0, 16.01], [-1.94, 1.12, 17.06], [-1.94, 3.36, 20.38], [-1.94, 1.12, 21.43], [-1.94, 1.12, 23.72], [-3.87, 0.0, 25.15], [-3.87, 2.24, 26.61], [-3.87, 2.2, 28.93], [-3.88, 6.65, 29.88], [-3.87, 4.46, 7.51], [-5.81, 5.58, 8.57], [-5.81, 5.59, 10.86], [-3.87, 4.47, 12.29], [-3.87, 6.71, 13.72], [-5.81, 3.36, 16.01], [-3.87, 4.47, 17.06], [-3.87, 6.71, 20.38], [-3.87, 4.47, 21.43], [-3.87, 4.47, 23.72], [-5.81, 3.36, 25.15], [-5.82, 5.58, 26.55], [-5.81, 5.57, 28.85], [-5.83, 3.35, 29.91], [-9.68, 1.1, 7.51], [-11.62, 2.22, 8.57], [-11.62, 2.24, 10.86], [-9.69, 1.12, 12.29], [-9.69, 3.36, 13.72], [-0.0, 0.0, 16.01], [-9.69, 1.12, 17.06], [-9.69, 3.36, 20.38], [-9.69, 1.12, 21.43], [-9.69, 1.12, 23.72], [0.0, 0.0, 25.15], [-11.62, 2.23, 26.54], [-0.0, 2.24, 28.84], [-0.0, 0.01, 29.91], [-11.62, 4.46, 7.51], [-1.93, 5.58, 8.57], [-1.94, 5.59, 10.86], [0.0, 4.47, 12.29], [-0.0, 6.71, 13.72], [-1.94, 3.36, 16.01], [-11.62, 4.47, 17.06], [-0.0, 6.71, 20.38], [0.0, 4.47, 21.43], [-11.62, 4.47, 23.72], [-1.94, 3.36, 25.15], [-1.93, 5.59, 26.56], [-1.94, 5.59, 28.85], [-1.89, 3.36, 29.87], [-3.56, 5.16, 52.93], [-3.55, 1.13, 52.97], [-3.56, 6.51, 52.05], [-5.15, 6.52, 51.07], [-1.97, 6.52, 51.06], [-0.65, 4.89, 50.78], [-0.66, 1.45, 50.78], [-2.0, 3.17, 50.75], [-5.12, 3.16, 50.75], [-3.56, 3.17, 49.83], [-3.56, 4.51, 48.85], [-3.55, 1.83, 48.84], [-0.65, 5.13, 48.68], [-0.65, 1.21, 48.68], [-0.65, 6.52, 47.79], [-2.15, 6.52, 46.87], [-4.95, 6.52, 46.87], [-3.55, 4.84, 46.69], [-3.55, 1.49, 46.69], [-4.96, 3.17, 46.52], [-2.15, 3.17, 46.52], [-0.65, 3.17, 45.57], [-0.65, 4.54, 44.63], [-0.65, 1.79, 44.63], [-3.55, 5.14, 44.59], [-3.55, 1.19, 44.59], [-3.55, 6.52, 43.65], [-5.05, 6.52, 42.7], [-2.05, 6.52, 42.7], [-0.65, 4.84, 42.52], [-0.65, 1.49, 42.52], [-2.05, 3.17, 42.35], [-5.05, 3.17, 42.35], [-3.55, 3.17, 41.4], [-3.55, 4.54, 40.46], [-3.55, 1.79, 40.46], [-0.65, 5.14, 40.42], [-0.65, 1.19, 40.42], [-0.65, 6.52, 39.48], [-2.15, 6.52, 38.52], [-4.95, 6.52, 38.53], [-3.55, 4.84, 38.35], [-3.55, 1.49, 38.35], [-4.96, 3.17, 38.18], [-2.15, 3.17, 38.18], [-0.64, 3.17, 37.26], [-0.64, 4.55, 36.32], [-0.64, 1.79, 36.31], [-3.51, 5.12, 36.18], [-3.59, 1.08, 36.16], [-3.57, 6.44, 35.19], [-5.14, 6.39, 34.29], [-2.01, 6.51, 34.24], [-0.67, 4.8, 34.25], [-0.64, 1.52, 34.24], [-1.98, 3.14, 33.96], [-5.33, 3.05, 33.9], [-3.65, 3.17, 33.08], [-3.68, 4.58, 32.3], [-3.59, 1.94, 32.04], [-9.37, 5.16, 52.93], [-9.36, 1.13, 52.97], [-9.37, 6.51, 52.05], [-10.96, 6.52, 51.07], [-7.78, 6.52, 51.06], [-6.46, 4.89, 50.78], [-6.47, 1.45, 50.78], [-7.81, 3.17, 50.75], [-10.93, 3.16, 50.75], [-9.37, 3.17, 49.83], [-9.37, 4.51, 48.85], [-9.37, 1.83, 48.84], [-6.46, 5.13, 48.68], [-6.46, 1.21, 48.68], [-6.46, 6.52, 47.79], [-7.96, 6.52, 46.87], [-10.77, 6.52, 46.87], [-9.36, 4.84, 46.69], [-9.36, 1.49, 46.69], [-10.77, 3.17, 46.52], [-7.96, 3.17, 46.52], [-6.46, 3.17, 45.57], [-6.46, 4.54, 44.63], [-6.46, 1.79, 44.63], [-9.36, 5.14, 44.59], [-9.36, 1.19, 44.59], [-9.36, 6.52, 43.65], [-10.86, 6.52, 42.7], [-7.86, 6.52, 42.7], [-6.46, 4.84, 42.52], [-6.46, 1.49, 42.52], [-7.86, 3.17, 42.35], [-10.86, 3.17, 42.35], [-9.36, 3.17, 41.4], [-9.36, 4.54, 40.46], [-9.36, 1.79, 40.46], [-6.46, 5.14, 40.42], [-6.46, 1.19, 40.42], [-6.46, 6.52, 39.48], [-7.96, 6.52, 38.52], [-10.77, 6.52, 38.53], [-9.36, 4.84, 38.35], [-9.36, 1.49, 38.35], [-10.77, 3.17, 38.18], [-7.96, 3.17, 38.18], [-6.45, 3.12, 37.27], [-6.44, 4.42, 36.22], [-6.38, 1.62, 36.56], [-9.45, 5.11, 36.2], [-9.49, 1.08, 36.25], [-9.43, 6.48, 35.26], [-10.94, 6.5, 34.22], [-7.86, 6.49, 34.42], [-6.68, 4.69, 34.12], [-6.44, 1.36, 34.5], [-8.04, 2.74, 34.6], [-10.91, 3.21, 33.74], [-9.1, 3.04, 33.25], [-8.2, 4.37, 32.61], [-8.99, 1.74, 32.31]], "relaxed_positions_A": [[-5.81, 1.1, 7.51], [-7.75, 2.22, 8.57], [-7.75, 2.24, 10.86], [-5.81, 1.12, 12.29], [-5.81, 3.36, 13.72], [-7.75, 0.0, 16.01], [-5.81, 1.12, 17.06], [-5.81, 3.36, 20.38], [-5.81, 1.12, 21.43], [-5.81, 1.12, 23.72], [-7.75, 0.0, 25.15], [-7.75, 2.24, 26.59], [-7.74, 2.23, 28.89], [-7.72, 6.7, 29.93], [-7.74, 4.46, 7.51], [-9.68, 5.58, 8.57], [-9.68, 5.59, 10.86], [-7.75, 4.47, 12.29], [-7.75, 6.71, 13.72], [-9.69, 3.36, 16.01], [-7.75, 4.47, 17.06], [-7.75, 6.71, 20.38], [-7.75, 4.47, 21.43], [-7.75, 4.47, 23.72], [-9.69, 3.36, 25.15], [-9.69, 5.6, 26.59], [-9.67, 5.62, 28.88], [-9.71, 3.38, 29.87], [-1.93, 1.1, 7.51], [-3.87, 2.22, 8.57], [-3.87, 2.24, 10.86], [-1.94, 1.12, 12.29], [-1.94, 3.36, 13.72], [-3.87, 0.0, 16.01], [-1.94, 1.12, 17.06], [-1.94, 3.36, 20.38], [-1.94, 1.12, 21.43], [-1.94, 1.12, 23.72], [-3.87, 0.0, 25.15], [-3.87, 2.24, 26.62], [-3.88, 2.21, 28.92], [-3.88, 6.66, 29.9], [-3.87, 4.46, 7.51], [-5.81, 5.58, 8.57], [-5.81, 5.59, 10.86], [-3.87, 4.47, 12.29], [-3.87, 6.71, 13.72], [-5.81, 3.36, 16.01], [-3.87, 4.47, 17.06], [-3.87, 6.71, 20.38], [-3.87, 4.47, 21.43], [-3.87, 4.47, 23.72], [-5.81, 3.36, 25.15], [-5.82, 5.59, 26.56], [-5.81, 5.57, 28.85], [-5.83, 3.35, 29.94], [-9.68, 1.1, 7.51], [-11.62, 2.22, 8.57], [-11.62, 2.24, 10.86], [-9.69, 1.12, 12.29], [-9.69, 3.36, 13.72], [0.0, 0.0, 16.01], [-9.69, 1.12, 17.06], [-9.69, 3.36, 20.38], [-9.69, 1.12, 21.43], [-9.69, 1.12, 23.72], [0.0, 0.0, 25.15], [-11.62, 2.23, 26.56], [-0.0, 2.25, 28.84], [-0.01, 0.02, 29.93], [-11.62, 4.46, 7.51], [-1.93, 5.58, 8.57], [-1.94, 5.59, 10.86], [0.0, 4.47, 12.29], [0.0, 6.71, 13.72], [-1.94, 3.36, 16.01], [-11.62, 4.47, 17.06], [0.0, 6.71, 20.38], [0.0, 4.47, 21.43], [-11.62, 4.47, 23.72], [-1.94, 3.36, 25.15], [-1.93, 5.6, 26.57], [-1.95, 5.59, 28.86], [-1.9, 3.36, 29.89], [-3.56, 5.16, 52.91], [-3.56, 1.12, 52.95], [-3.57, 6.51, 52.04], [-5.16, 6.52, 51.05], [-1.98, 6.52, 51.04], [-0.66, 4.88, 50.77], [-0.66, 1.44, 50.77], [-2.01, 3.16, 50.73], [-5.12, 3.16, 50.73], [-3.57, 3.16, 49.81], [-3.56, 4.5, 48.83], [-3.56, 1.82, 48.83], [-0.66, 5.12, 48.67], [-0.66, 1.2, 48.67], [-0.65, 6.52, 47.77], [-2.15, 6.52, 46.85], [-4.96, 6.52, 46.86], [-3.56, 4.84, 46.68], [-3.56, 1.48, 46.68], [-4.96, 3.16, 46.5], [-2.16, 3.16, 46.5], [-0.65, 3.16, 45.56], [-0.65, 4.54, 44.61], [-0.65, 1.78, 44.61], [-3.56, 5.14, 44.57], [-3.56, 1.18, 44.57], [-3.56, 6.52, 43.63], [-5.06, 6.52, 42.68], [-2.06, 6.52, 42.69], [-0.65, 4.84, 42.51], [-0.65, 1.48, 42.51], [-2.06, 3.16, 42.33], [-5.06, 3.16, 42.33], [-3.56, 3.16, 41.38], [-3.56, 4.54, 40.44], [-3.56, 1.78, 40.44], [-0.66, 5.14, 40.4], [-0.66, 1.18, 40.4], [-0.65, 6.52, 39.46], [-2.15, 6.52, 38.51], [-4.96, 6.52, 38.52], [-3.56, 4.84, 38.34], [-3.56, 1.48, 38.34], [-4.96, 3.16, 38.16], [-2.16, 3.16, 38.16], [-0.65, 3.16, 37.23], [-0.63, 4.55, 36.32], [-0.63, 1.78, 36.3], [-3.53, 5.12, 36.18], [-3.59, 1.09, 36.17], [-3.58, 6.45, 35.19], [-5.14, 6.41, 34.29], [-2.03, 6.51, 34.25], [-0.68, 4.8, 34.23], [-0.64, 1.52, 34.21], [-2.0, 3.14, 34.05], [-5.34, 3.05, 33.93], [-3.64, 3.16, 33.15], [-3.65, 4.57, 32.36], [-3.56, 1.92, 32.13], [-9.38, 5.16, 52.91], [-9.37, 1.12, 52.95], [-9.38, 6.51, 52.04], [-10.97, 6.52, 51.05], [-7.79, 6.52, 51.04], [-6.47, 4.88, 50.77], [-6.47, 1.44, 50.77], [-7.82, 3.16, 50.73], [-10.93, 3.16, 50.73], [-9.38, 3.16, 49.81], [-9.38, 4.5, 48.83], [-9.37, 1.82, 48.83], [-6.47, 5.12, 48.67], [-6.47, 1.2, 48.67], [-6.47, 6.52, 47.77], [-7.97, 6.52, 46.85], [-10.77, 6.52, 46.86], [-9.37, 4.84, 46.68], [-9.37, 1.48, 46.68], [-10.77, 3.16, 46.5], [-7.97, 3.16, 46.5], [-6.47, 3.16, 45.56], [-6.47, 4.54, 44.61], [-6.47, 1.78, 44.61], [-9.37, 5.14, 44.57], [-9.37, 1.18, 44.57], [-9.37, 6.52, 43.63], [-10.87, 6.52, 42.68], [-7.87, 6.52, 42.69], [-6.46, 4.84, 42.51], [-6.47, 1.48, 42.51], [-7.87, 3.16, 42.33], [-10.87, 3.16, 42.33], [-9.37, 3.16, 41.38], [-9.37, 4.54, 40.44], [-9.37, 1.78, 40.44], [-6.47, 5.14, 40.4], [-6.47, 1.18, 40.4], [-6.47, 6.52, 39.46], [-7.97, 6.52, 38.51], [-10.77, 6.52, 38.52], [-9.37, 4.84, 38.34], [-9.37, 1.48, 38.34], [-10.77, 3.16, 38.16], [-7.97, 3.16, 38.16], [-6.46, 3.12, 37.24], [-6.45, 4.43, 36.23], [-6.39, 1.62, 36.53], [-9.46, 5.11, 36.2], [-9.49, 1.08, 36.26], [-9.44, 6.47, 35.26], [-10.93, 6.5, 34.22], [-7.87, 6.48, 34.43], [-6.66, 4.7, 34.1], [-6.48, 1.37, 34.45], [-8.06, 2.77, 34.63], [-10.91, 3.21, 33.74], [-9.1, 3.04, 33.26], [-8.18, 4.37, 32.63], [-8.95, 1.71, 32.38]], "largest_force_eV_per_A": 0.015}, "notes_on_the_results": {"warnings": ["Alone, the slab of InVO₄ has states deep in its gap, as a face that isn't fully reconstructed does. Its bare levels, the dipole and the work may therefore be far from a real surface's, and so may the line-up where the crystals hardly bond.", "The joined cell has rearranged, moving an atom of O in InVO₄ by 1.3 Å, and another search could end elsewhere.", "Alone, the slab of InVO₄ has rearranged, moving an atom of O by 1.3 Å. Its bare levels are that slab's, and the work is measured against it."]}, "run_times": ["structure search with the learned potential PET-MAD and D3 (204 atoms): 524 s on 16 vCPUs (AMD EPYC).", "r²SCAN+rVV10 potentials and edges of a bulk crystal in our DFT code, 2 runs (7 to 12 atoms): 9 to 10 s each on 16 vCPUs (AMD EPYC).", "HSE06 band edges of a bulk crystal in our DFT code, 2 runs (7 to 12 atoms): 10 to 11 s each on 16 vCPUs (AMD EPYC, Intel Xeon).", "r²SCAN+rVV10 relaxation of a slab in our DFT code, 3 runs (84 to 204 atoms): 111 to 934 s each on 16 vCPUs (AMD EPYC).", "r²SCAN+rVV10 single point of a slab in our DFT code, 3 runs (84 to 204 atoms): 104 to 354 s each on 16 vCPUs (AMD EPYC, Intel Xeon)."]}